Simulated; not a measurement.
{"material": "Pm-3m ScPt₃(111) on P6₃/mmc MoTe₂(0001)", "family": "metals on semiconductors and insulators", "design": {"substrate": "MoTe2", "film": "ScPt3", "fit": 1}, "method": "One abrupt interface between two stoichiometric slabs in vacuum, at 0 K, with the film strained to the substrate. Indices are on the axes of each space group's standard setting. Each crystal was relaxed beforehand in r²SCAN+rVV10 in VASP. The learned potential PET-MAD ranked its faces and endings, and with D3 chose the arrangement, and but for magnetic metals and some other magnets set the film's thinning and inner displacements and each slab's far face, which DFT holds as they are. r²SCAN+rVV10 in our DFT code (PAW, 480 eV, dipole correction) relaxed up to 6 Å on each side of the interface, and the same atoms of each slab alone, for up to three pairs of endings. The values are those of the pair with the highest work of separation less the cost of its two cuts, which is the potential's less what the bare slabs gain in DFT. Band edges are those of the unstrained bulk crystals in HSE06, plus any spin–orbit shift from r²SCAN in VASP, lined up by the atoms' potentials in each slab's middle, and followed to the interface along any field there.", "check_against_measurements": {"summary": "The barriers were compared with published measurements on 249 pairs, whatever face was measured and with a pair's two barriers related by its measured gap, and were 0.45 eV off for electrons and 0.53 for holes (root mean square), with the largest misses on wide gaps. Their differences between two substrates under one metal beat predicting none, though for electrons only narrowly without the gaps of over 5 eV, but those between two metals on one substrate didn't: they were 0.44 eV off against 0.38, though 70% of those measured at 0.2 eV or more had the right sign. The works were compared with those of 62 pairs, mostly from liquid drops on ceramics or glass and then raised by 28% (the median by which the solid metals' calculated surface energies exceed their liquids' measured surface tensions), and were 0.76 J/m² too high on average, most of all on nitrides, SiC and diamond, and their differences were worse than predicting none (1.04 against 0.54 J/m²). The dipole is unchecked. Where two metals' barriers were calculated to differ by 0.65 eV or more, the measured difference was typically a third of that, so a ranking of metals is the calculation's, and may not hold in real contacts. The 25 electron barriers that were calculated at 0.6 eV or less, with 1.5 eV or more for holes, were 0.5 eV too low on average. About a fifth of the library was added after this comparison: most of its magnets, ordered alloys and semimetals, every crystal of over 24 atoms, and those with Pr, Nd or a noble gas. Eleven electron barriers with those metals, seven of them Cr's, were then 0.77 eV off, or 0.43 without Cr on BN, which was 2.2 eV too low. Three more were stopped unfinished.", "properties": {"electron barrier": {"bar": "missed, with an error in a change of substrate of 0.63 eV, against a bar of 0.40 and 1.31 for predicting no change", "least_change_taken_as_resolved": "0.65 eV"}, "hole barrier": {"bar": "missed, with an error in a change of substrate of 0.80 eV, against a bar of 0.40 and 1.71 for predicting no change", "least_change_taken_as_resolved": "0.8 eV"}}, "failed": {"a barrier's change between two metals on one substrate": "an error of 0.44 eV, against a bar of 0.40 and 0.38 for predicting no change", "work of separation": "an error in a change of 1.04 J/m², against a bar of 0.45 and 0.54 for predicting no change"}}, "known_limit": "Against measurements of liquid metals on crystals with a gap, this method's works of separation did worse than predicting no change. They are those of ideal, clean faces, and can be many times the measured ones, above all on diamond, SiC and nitrides.", "warnings": ["Nothing tests how far the two crystals would react in time, or whether this interface could be grown. Other faces, endings or oxygen contents can give very different values."], "substrate": {"formula": "MoTe2", "space_group": "P6_3/mmc", "lattice_lengths_A": [3.546, 3.546, 14.239], "face": "(0001)", "cells_in_the_ending": 1, "outer_planes_before_relaxing": "Te, Mo at 1.8 Å", "on_the_relaxed_bare_face": "each element's outermost atom lies at a depth of 0.0 Å for Te and 1.8 Å for Mo", "hse06_gap_eV": 1.21, "r2scan_rvv10_gap_without_spin_orbit_coupling_eV": 0.9, "spin_orbit_coupling_included": true, "bare_ionisation_energy_eV": 5.14, "bare_electron_affinity_eV": 3.93}, "film": {"formula": "ScPt3", "space_group": "Pm-3m", "lattice_lengths_A": [3.973, 3.973, 3.973], "face": "(111)", "cells_in_the_ending": 1, "outer_planes_before_relaxing": "ScPt₃, ScPt₃ at 2.3 Å", "on_the_relaxed_bare_face": "each element's outermost atom lies at a depth of 0.0 Å for Sc and 0.1 Å for Pt", "note": "The lattice lengths are the unstrained crystal's, and the bare levels the strained film's.", "bare_work_function_eV": 5.0}, "fit": "3 cells of ScPt₃(111) on 7 of MoTe₂(0001), with [11-2] along [5-4-10], in 76.2 Å² and 156 atoms; the film is strained by −3.6% and −3.6% in the plane and +2.9% along its normal", "values": {"electron_barrier_eV": 0.42, "hole_barrier_eV": 0.79, "work_of_separation_J_per_m2": 1.19, "shortest_distance_across_A": 2.72, "interface_dipole_eV": 0.64}, "standard_errors": {}, "definitions": {"electron_barrier_eV": "The substrate's conduction edge less the Fermi level.", "hole_barrier_eV": "The Fermi level less the substrate's valence edge.", "work_of_separation_J_per_m2": "The energy to part the interface into two relaxed slabs, with the film still strained.", "shortest_distance_across_A": "The shortest distance between an atom of the substrate and one of the film.", "interface_dipole_eV": "How far joining raises the film's levels against the substrate's, from where a common vacuum level puts them."}, "search": ["the learned potential PET-MAD, with D3's dispersion, relaxed 32 placings, and has a work of separation of 1.41 J/m² for this one", "MoTe₂ ends, before relaxing and in one cell of its face, in Te, Mo at 1.8 Å", "ScPt₃ ends, before relaxing and in one cell of its face, in ScPt₃, ScPt₃ at 2.3 Å"], "other_endings": [], "bonding": "shortest distance across 2.72 Å (Pt–Te, the film's atom first); contacts within 1.17 times their covalent radii and 0.7 Å of both atoms' shortest: Pt–Te 15.7 per nm² at 2.72–3.20 Å, Sc–Te 6.6 per nm² at 2.89–3.41 Å", "structure": {"cell_A": [[-1.773, 9.212, 0.0], [-7.092, -6.142, 0.0], [0.0, 0.0, 53.76]], "symbols": "Te Mo Te Te Mo Te Te Mo Te Te Mo Te Te Mo Te Te Mo Te Te Mo Te Te Mo Te Te Mo Te Te Mo Te Te Mo Te Te Mo Te Te Mo Te Te Mo Te Te Mo Te Te Mo Te Te Mo Te Te Mo Te Te Mo Te Te Mo Te Te Mo Te Te Mo Te Te Mo Te Te Mo Te Te Mo Te Te Mo Te Te Mo Te Te Mo Te Sc Pt Pt Pt Sc Pt Pt Pt Sc Pt Pt Pt Sc Pt Pt Pt Sc Pt Pt Pt Sc Pt Pt Pt Sc Pt Pt Pt Sc Pt Pt Pt Sc Pt Pt Pt Sc Pt Pt Pt Sc Pt Pt Pt Sc Pt Pt Pt Sc Pt Pt Pt Sc Pt Pt Pt Sc Pt Pt Pt Sc Pt Pt Pt Sc Pt Pt Pt Sc Pt Pt Pt", "substrate_atoms": 84, "positions_from_the_learned_potential_A": [[-3.55, -2.05, 7.23], [-5.33, -1.02, 9.02], [-3.55, -2.05, 10.81], [-5.32, -1.02, 14.29], [-3.55, -2.05, 16.09], [-5.32, -1.02, 17.88], [-3.55, -2.05, 21.41], [-5.32, -1.02, 23.21], [-3.55, -2.05, 25.0], [-5.29, -1.01, 28.48], [-3.47, -2.05, 30.26], [-5.29, -1.01, 31.94], [-5.32, 1.02, 7.23], [-7.1, 2.05, 9.02], [-5.32, 1.02, 10.81], [-7.09, 2.05, 14.29], [-5.32, 1.02, 16.09], [-7.09, 2.05, 17.88], [-5.32, 1.02, 21.41], [-7.09, 2.05, 23.21], [-5.32, 1.02, 25.0], [-7.09, 2.08, 28.49], [-5.3, 1.08, 30.25], [-7.05, 2.04, 32.1], [-1.78, 1.02, 7.23], [-3.55, 2.05, 9.02], [-1.78, 1.02, 10.81], [-3.55, 2.05, 14.29], [-1.77, 1.02, 16.09], [-3.55, 2.05, 17.88], [-1.77, 1.02, 21.41], [-3.55, 2.05, 23.21], [-1.77, 1.02, 25.0], [-3.5, 2.08, 28.5], [-1.75, 1.04, 30.3], [-3.54, 2.03, 32.09], [-3.55, 4.09, 7.23], [-5.33, 5.12, 9.02], [-3.55, 4.09, 10.81], [-5.32, 5.12, 14.29], [-3.55, 4.09, 16.09], [-5.32, 5.12, 17.88], [-3.55, 4.09, 21.41], [-5.32, 5.12, 23.21], [-3.55, 4.09, 25.0], [-5.28, 5.11, 28.5], [-3.52, 4.11, 30.32], [-5.3, 5.16, 32.1], [-7.1, 4.09, 7.23], [-7.1, -4.09, 9.02], [-7.1, 4.09, 10.81], [-7.09, -4.09, 14.29], [-7.09, 4.09, 16.09], [-7.09, -4.09, 17.88], [-7.09, 4.09, 21.41], [-7.09, -4.09, 23.21], [-7.09, 4.09, 25.0], [-7.06, -4.11, 28.49], [-7.06, 4.12, 30.3], [-7.05, -4.06, 32.11], [-7.1, -2.05, 7.23], [-1.78, 5.12, 9.02], [-7.1, -2.05, 10.81], [-1.77, 5.12, 14.29], [-7.09, -2.05, 16.09], [-1.77, 5.12, 17.88], [-7.09, -2.05, 21.41], [-1.77, 5.12, 23.21], [-7.09, -2.05, 25.0], [-1.77, 5.13, 28.5], [-7.1, -2.07, 30.26], [-1.71, 5.13, 32.1], [-1.78, 7.17, 7.23], [-1.78, -1.02, 9.02], [-1.78, 7.16, 10.81], [-1.77, -1.02, 14.29], [-1.77, 7.17, 16.09], [-1.77, -1.02, 17.88], [-1.77, 7.17, 21.41], [-1.77, -1.02, 23.21], [-1.77, 7.17, 25.0], [-1.72, -1.0, 28.49], [-1.74, 7.18, 30.3], [-1.77, -1.01, 32.1], [-2.89, 1.07, 46.53], [-6.45, -2.02, 46.42], [-1.99, 3.62, 46.42], [-7.33, -4.55, 46.42], [-7.62, -3.03, 44.12], [-4.07, 0.05, 44.07], [-1.42, 0.56, 44.07], [-3.19, 2.6, 44.07], [-3.49, 4.14, 41.74], [-1.71, 2.09, 41.74], [-4.37, 1.58, 41.74], [-7.92, -1.5, 41.74], [-2.89, 1.06, 39.38], [-6.44, -2.01, 39.38], [-2.01, 3.62, 39.38], [-7.33, -4.57, 39.38], [-7.62, -3.03, 37.01], [-4.07, 0.04, 37.02], [-1.42, 0.55, 37.05], [-3.19, 2.6, 37.05], [-3.49, 4.13, 34.74], [-1.7, 2.1, 34.72], [-4.33, 1.57, 34.66], [-7.94, -1.46, 34.67], [-6.44, 5.16, 46.53], [-2.91, 8.22, 46.42], [-3.76, -1.5, 46.42], [-3.78, 5.69, 46.42], [-4.07, 7.21, 44.12], [-7.62, 4.14, 44.07], [-4.96, 4.65, 44.07], [-4.96, -2.52, 44.07], [-5.26, -0.98, 41.74], [-5.26, 6.18, 41.74], [-6.14, -3.54, 41.74], [-2.6, -0.47, 41.74], [-6.44, 5.16, 39.38], [-2.9, 8.23, 39.38], [-3.78, -1.49, 39.38], [-3.78, 5.67, 39.38], [-4.08, 7.2, 37.01], [-7.63, 4.14, 37.05], [-4.96, 4.65, 37.06], [-4.97, -2.52, 37.02], [-5.26, -0.98, 34.8], [-5.28, 6.15, 34.67], [-6.15, -3.54, 34.65], [-2.59, -0.48, 34.64], [-8.21, 0.04, 46.53], [-4.68, 3.1, 46.42], [-7.31, 2.6, 46.42], [-5.56, 0.57, 46.42], [-5.85, 2.09, 44.12], [-2.3, 5.16, 44.07], [-6.74, -0.47, 44.07], [-8.51, 1.58, 44.07], [-8.8, 3.11, 41.74], [-7.03, 1.07, 41.74], [-2.6, 6.69, 41.74], [-6.14, 3.62, 41.74], [-8.21, 0.04, 39.38], [-4.67, 3.11, 39.38], [-7.33, 2.6, 39.38], [-5.55, 0.55, 39.38], [-5.84, 2.09, 37.01], [-2.3, 5.16, 37.06], [-6.74, -0.46, 37.02], [-8.5, 1.58, 37.05], [-8.8, 3.11, 34.79], [-7.03, 1.07, 34.64], [-2.61, 6.7, 34.72], [-6.14, 3.61, 34.72]], "relaxed_positions_A": [[-3.55, -2.05, 7.23], [-5.33, -1.02, 9.02], [-3.55, -2.05, 10.81], [-5.32, -1.02, 14.29], [-3.55, -2.05, 16.09], [-5.32, -1.02, 17.88], [-3.55, -2.05, 21.41], [-5.32, -1.02, 23.21], [-3.55, -2.05, 25.0], [-5.28, -1.02, 28.46], [-3.46, -2.05, 30.24], [-5.28, -1.01, 31.89], [-5.32, 1.02, 7.23], [-7.1, 2.05, 9.02], [-5.32, 1.02, 10.81], [-7.09, 2.05, 14.29], [-5.32, 1.02, 16.09], [-7.09, 2.05, 17.88], [-5.32, 1.02, 21.41], [-7.09, 2.05, 23.21], [-5.32, 1.02, 25.0], [-7.08, 2.07, 28.46], [-5.31, 1.08, 30.23], [-7.04, 2.03, 32.1], [-1.78, 1.02, 7.23], [-3.55, 2.05, 9.02], [-1.78, 1.02, 10.81], [-3.55, 2.05, 14.29], [-1.77, 1.02, 16.09], [-3.55, 2.05, 17.88], [-1.77, 1.02, 21.41], [-3.55, 2.05, 23.21], [-1.77, 1.02, 25.0], [-3.49, 2.08, 28.51], [-1.72, 1.02, 30.29], [-3.54, 2.01, 32.09], [-3.55, 4.09, 7.23], [-5.33, 5.12, 9.02], [-3.55, 4.09, 10.81], [-5.32, 5.12, 14.29], [-3.55, 4.09, 16.09], [-5.32, 5.12, 17.88], [-3.55, 4.09, 21.41], [-5.32, 5.12, 23.21], [-3.55, 4.09, 25.0], [-5.28, 5.09, 28.51], [-3.51, 4.11, 30.35], [-5.32, 5.17, 32.11], [-7.1, 4.09, 7.23], [-7.1, -4.09, 9.02], [-7.1, 4.09, 10.81], [-7.09, -4.09, 14.29], [-7.09, 4.09, 16.09], [-7.09, -4.09, 17.88], [-7.09, 4.09, 21.41], [-7.09, -4.09, 23.21], [-7.09, 4.09, 25.0], [-7.06, -4.11, 28.47], [-7.08, 4.1, 30.29], [-7.04, -4.05, 32.12], [-7.1, -2.05, 7.23], [-1.78, 5.12, 9.02], [-7.1, -2.05, 10.81], [-1.77, 5.12, 14.29], [-7.09, -2.05, 16.09], [-1.77, 5.12, 17.88], [-7.09, -2.05, 21.41], [-1.77, 5.12, 23.21], [-7.09, -2.05, 25.0], [-1.77, 5.14, 28.51], [-7.09, -2.08, 30.24], [-1.68, 5.14, 32.1], [-1.78, 7.17, 7.23], [-1.78, -1.02, 9.02], [-1.78, 7.16, 10.81], [-1.77, -1.02, 14.29], [-1.77, 7.17, 16.09], [-1.77, -1.02, 17.88], [-1.77, 7.17, 21.41], [-1.77, -1.02, 23.21], [-1.77, 7.17, 25.0], [-1.72, -1.0, 28.47], [-1.74, 7.2, 30.28], [-1.77, -1.01, 32.11], [-2.91, 1.06, 46.56], [-6.47, -2.02, 46.45], [-2.01, 3.62, 46.44], [-7.35, -4.55, 46.44], [-7.64, -3.03, 44.15], [-4.09, 0.04, 44.1], [-1.43, 0.56, 44.1], [-3.2, 2.6, 44.1], [-3.5, 4.13, 41.77], [-1.73, 2.09, 41.77], [-4.39, 1.58, 41.77], [-7.93, -1.5, 41.77], [-2.91, 1.06, 39.41], [-6.46, -2.01, 39.41], [-2.02, 3.62, 39.41], [-7.34, -4.57, 39.41], [-7.64, -3.03, 37.02], [-4.08, 0.04, 37.04], [-1.43, 0.55, 37.06], [-3.2, 2.6, 37.07], [-3.5, 4.13, 34.76], [-1.72, 2.1, 34.72], [-4.35, 1.57, 34.67], [-7.95, -1.48, 34.68], [-6.46, 5.16, 46.56], [-2.92, 8.22, 46.45], [-3.78, -1.5, 46.44], [-3.8, 5.69, 46.44], [-4.09, 7.21, 44.15], [-7.63, 4.14, 44.1], [-4.98, 4.65, 44.1], [-4.98, -2.52, 44.1], [-5.27, -0.98, 41.77], [-5.27, 6.18, 41.77], [-6.16, -3.54, 41.77], [-2.61, -0.47, 41.77], [-6.46, 5.16, 39.41], [-2.91, 8.23, 39.41], [-3.79, -1.5, 39.41], [-3.8, 5.67, 39.41], [-4.09, 7.2, 37.02], [-7.64, 4.14, 37.06], [-4.98, 4.64, 37.08], [-4.99, -2.53, 37.04], [-5.28, -0.98, 34.78], [-5.29, 6.15, 34.68], [-6.16, -3.55, 34.63], [-2.61, -0.48, 34.65], [-8.23, 0.04, 46.56], [-4.69, 3.1, 46.45], [-7.33, 2.59, 46.44], [-5.57, 0.57, 46.44], [-5.86, 2.09, 44.15], [-2.32, 5.16, 44.1], [-6.75, -0.47, 44.1], [-8.52, 1.57, 44.1], [-8.82, 3.11, 41.77], [-7.05, 1.06, 41.77], [-2.61, 6.69, 41.77], [-6.16, 3.62, 41.77], [-8.23, 0.04, 39.41], [-4.68, 3.11, 39.41], [-7.34, 2.6, 39.41], [-5.57, 0.55, 39.41], [-5.85, 2.08, 37.02], [-2.32, 5.16, 37.08], [-6.75, -0.46, 37.03], [-8.52, 1.58, 37.07], [-8.82, 3.11, 34.82], [-7.05, 1.07, 34.65], [-2.63, 6.68, 34.72], [-6.14, 3.61, 34.72]], "largest_force_eV_per_A": 0.007}, "run_times": ["structure search with the learned potential PET-MAD and D3 (156 atoms): 160 s on 16 vCPUs (AMD EPYC).", "r²SCAN+rVV10 potentials and edges of a bulk crystal in our DFT code (6 atoms): 4 s on 16 vCPUs (AMD EPYC).", "HSE06 band edges of a bulk crystal in our DFT code (6 atoms): 31 s on 16 vCPUs (Intel Xeon).", "r²SCAN+rVV10 relaxation of a slab in our DFT code, 3 runs (72 to 156 atoms): 39 to 630 s each on 16 vCPUs (AMD EPYC).", "r²SCAN+rVV10 single point of a slab in our DFT code (156 atoms): 333 s on 60 vCPUs (Intel Xeon).", "r²SCAN+rVV10 single point of a slab in our DFT code, 2 runs (72 to 84 atoms): 132 to 160 s each on 16 vCPUs (AMD EPYC)."]}